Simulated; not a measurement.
{"formula": "Ga2GeO4", "space_group": "Ama2", "property": "elastic stiffness", "method": {"name": "r²SCAN, from the stresses under strains of about 1% with the atoms relaxed, at 0 K", "program": "dft", "known_error": "In our tests of r²SCAN on semiconductors and insulators without moments, the bulk modulus was typically 6% from the measured one (167 crystals), and the shear modulus 4%, mostly too high (57)."}, "notes": ["The constants are the independent ones, in Voigt's notation, with x along a and y in the plane of a and b.", "The first three moduli are a polycrystal's, as Hill's means of Reuss's and Voigt's bounds, and they give the sound speeds and the Debye temperature. The hydrostatic bulk modulus is a single crystal's, in the limit of zero pressure. The minimum conductivity is Cahill's estimate of what vibrations alone would carry in the same solid fully disordered, at high temperature, and isn't the crystal's.", "An elastically stable crystal can still have unstable vibrations.", "The remaining notes are on the crystal's structure and ground state.", "The gap in r²SCAN is typically 20 to 30% too narrow, by our tests."], "values": {"bulk_modulus_GPa": 52.1, "shear_modulus_GPa": 26.8, "young_modulus_GPa": 68.7, "poisson_ratio": 0.28, "elastically_stable": true, "elastic_constants_GPa": {"C11": 106, "C12": 28.0, "C13": 39.3, "C22": 62.6, "C23": 23.5, "C33": 154, "C44": 12.2, "C55": 45.9, "C66": 18.6}, "density_g_per_cm3": 4.46, "hydrostatic_bulk_modulus_GPa": 48.2, "bulk_modulus_bounds_GPa": [48.2, 56.0], "shear_modulus_bounds_GPa": [22.9, 30.8], "universal_anisotropy_index": 1.9, "bulk_over_shear_modulus": 1.94, "young_moduli_along_x_y_z_GPa": [87.6, 54.0, 136], "linear_compressibilities_along_x_y_z_per_TPa": [4.9, 12.5, 3.34], "longitudinal_sound_speed_km_per_s": 4.44, "transverse_sound_speed_km_per_s": 2.45, "mean_sound_speed_km_per_s": 2.73, "debye_temperature_K": 332, "minimum_lattice_thermal_conductivity_W_per_m_K": 0.87}, "structure": {"cell": {"a": 8.284, "b": 9.78, "c": 5.077}, "sites": [["Ga", "8c", 0.0505, 0.1667, 0], ["Ge", "4b", 0.25, 0.0807, 0.4879], ["O", "4a", 0, 0, 0.1148], ["O", "4b", 0.25, 0.1902, 0.1768], ["O", "8c", 0.0786, 0.1971, 0.6438]], "relaxed_in": "r²SCAN", "starting_structure": "a guess, made by putting other elements into another crystal's structure, and relaxing or resizing it with learned potentials"}, "ground_state": {"method": "r²SCAN", "program": "dft", "energy_above_hull_meV_per_atom": 124, "magnetic_order": "none"}, "run_times": {"this_property": ["r²SCAN relaxation in a fixed cell for the elastic constants, 7 runs (14 atoms, 108 k-points): from 8 s (1 step) to 27 s (6 steps) on 16 vCPUs (AMD EPYC), summing to 2.1 min."]}}